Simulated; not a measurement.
{"series": "Core-level shifts of the host's atoms around a guest on a site of S next to a vacancy of Mo in bulk 2H-MoS₂", "what_changes": "the guest and the charge, and with them at times the shape or the kind of site", "about": "These values are gathered from the members' own records, and the series may have further members that aren't given here. A pair of members is compared in the methods that have both. The methods disagree on it if two put it in opposite orders, each by more than any stated margin, and it's otherwise too close to tell if one is within that margin. Signs are counted likewise. A percentage is null where the mean size is within the margin. Agreement between methods doesn't show that they're right.", "quantities": [{"quantity": "the Mo 3d shift of the defect's own Mo, or else of the one whose bonds it changes most, or if our count of bonds finds none, of the one within 5.5 Å that has the largest initial-state shift, against its own site in the perfect crystal (or, if it's on none, the mean of the sites), in eV", "methods_and_checks": ["Each is a ΔSCF shift in VASP, with a whole core hole, on r²SCAN's structure in a cell of 120 sites, and is positive for a higher binding energy. A small v is a vacancy. This method missed its lab check: r²SCAN's shifts of hosts' atoms were a mean 56% off those measured for the same bonds at surfaces, at interfaces and in films, mostly too large at charged defects and too small at neutral ones, and its shifts of guests were 89% off. That of Si–H in silicon had the wrong sign, and no metal's line was checked. In our test on one pair of gas molecules, the frozen core of this PAW file for Mo made the Mo 3d shift 7% larger than all-electron ΔSCF's in PySCF."], "members": [{"member": "Cl_S–v_Mo(-3)", "note": "The Mo is on or near a site of its own, 2.5 Å from the nearest part of the defect, and has 5 S at 2.34 to 2.40 Å and 1 Cl at 2.45 Å.", "r²SCAN": -1.25, "HSE06": -1.33, "PBEsol": -1.19}, {"member": "O_S–v_Mo(-2)", "note": "The Mo is on or near a site of its own, 1.9 Å from the nearest part of the defect, and has 1 O at 1.91 Å and 5 S at 2.35 to 2.45 Å.", "r²SCAN": -0.46, "HSE06": -0.39, "PBEsol": -0.48}, {"member": "P_S–v_Mo(-3)", "note": "The Mo is on or near a site of its own, 2.5 Å from the nearest part of the defect, and has 5 S at 2.36 to 2.42 Å and 1 P at 2.47 Å. In r²SCAN the core levels of the atoms far from P_S–v_Mo(-3) scatter by 0.15 eV, so its alignment is less sure, and any error in that moves all its shifts alike.", "r²SCAN": -1.9, "HSE06": -1.99, "PBEsol": -1.81}], "agreement": {"margin": 0.1, "all methods": {"on_each_member's_sign": {"agree": 3, "disagree": 0}, "on_each_pair's_order": {"agree": 3, "disagree": 0}}, "HSE06 against r²SCAN": {"on_each_member's_sign": {"agree": 3, "disagree": 0}, "on_each_pair's_order": {"agree": 3, "disagree": 0}, "mean_difference": -0.0333, "mean_absolute_difference_as_percent_of_the_mean_size": 6.6, "mean_absolute_difference_in_changes_between_members_as_percent_of_their_mean_size": 11.1}, "PBEsol against r²SCAN": {"on_each_member's_sign": {"agree": 3, "disagree": 0}, "on_each_pair's_order": {"agree": 3, "disagree": 0}, "mean_difference": 0.0433, "mean_absolute_difference_as_percent_of_the_mean_size": 4.7, "mean_absolute_difference_in_changes_between_members_as_percent_of_their_mean_size": 7.6}}}, {"quantity": "the S 2p shift of any S that is bonded to H, or else of the defect's own S, or else of the one whose bonds it changes most, or if our count of bonds finds none, of the one within 5.5 Å that has the largest initial-state shift, against its own site in the perfect crystal (or, if it's on none, the mean of the sites), in eV", "methods_and_checks": ["Each is a ΔSCF shift in VASP, with a whole core hole, on r²SCAN's structure in a cell of 120 sites, and is positive for a higher binding energy. A small v is a vacancy. This method missed its lab check: r²SCAN's shifts of hosts' atoms were a mean 56% off those measured for the same bonds at surfaces, at interfaces and in films, mostly too large at charged defects and too small at neutral ones, and its shifts of guests were 89% off. That of Si–H in silicon had the wrong sign, and no metal's line was checked. In our tests on a few gas molecules, the frozen core of this PAW file for S made S 2p shifts about 6% larger than all-electron ΔSCF's in PySCF."], "members": [{"member": "Cl_S–v_Mo(-3)", "note": "The S is on or near a site of its own, 2.5 Å from the nearest part of the defect, and has 2 Mo at 2.35 to 2.36 Å.", "r²SCAN": -2.41, "HSE06": -2.52, "PBEsol": -2.3}, {"member": "O_S–v_Mo(-2)", "note": "The S is on or near a site of its own, 1.7 Å from the nearest part of the defect, and has 1 S at 2.04 Å and 2 Mo at 2.40 to 2.42 Å. Another S's initial-state shift in r²SCAN is the other way, -1.78 eV against this one's +0.34.", "r²SCAN": 0.4, "HSE06": 0.35, "PBEsol": 0.32}, {"member": "P_S–v_Mo(-3)", "note": "The S is on or near a site of its own, 1.9 Å from the nearest part of the defect, and has 1 P at 2.08 Å and 2 Mo at 2.42 Å. In r²SCAN the core levels of the atoms far from P_S–v_Mo(-3) scatter by 0.15 eV, so its alignment is less sure, and any error in that moves all its shifts alike.", "r²SCAN": -0.71, "HSE06": -0.81, "PBEsol": -0.73}], "agreement": {"margin": 0.1, "all methods": {"on_each_member's_sign": {"agree": 3, "disagree": 0}, "on_each_pair's_order": {"agree": 3, "disagree": 0}}, "HSE06 against r²SCAN": {"on_each_member's_sign": {"agree": 3, "disagree": 0}, "on_each_pair's_order": {"agree": 3, "disagree": 0}, "mean_difference": -0.0867, "mean_absolute_difference_as_percent_of_the_mean_size": 7.4, "mean_absolute_difference_in_changes_between_members_as_percent_of_their_mean_size": 2.1}, "PBEsol against r²SCAN": {"on_each_member's_sign": {"agree": 3, "disagree": 0}, "on_each_pair's_order": {"agree": 3, "disagree": 0}, "mean_difference": 0.00333, "mean_absolute_difference_as_percent_of_the_mean_size": 6.0, "mean_absolute_difference_in_changes_between_members_as_percent_of_their_mean_size": 6.8}}}]}